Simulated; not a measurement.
{"formula": "Pt2S3", "space_group": "R-3m", "property": "phonon spectrum", "method": {"name": "harmonic phonons by finite displacements in r²SCAN+rVV10", "program": "The DFT code for the forces and phonopy 4.13 for the interpolation, with our own scripts for the force constants and sums", "known_error": "In our tests on crystals that r²SCAN makes metals without moments, the entropy at 298 K was typically 2% from the measured one and at worst 13% too low (13 crystals), the highest optical frequency at Γ, without any longitudinal shift, typically 4% and at worst 14% (14), and the zone's boundary wasn't tested."}, "notes": ["The force constants are from frozen waves at 4 distinct wavevectors, on a superlattice that is at least 7 Å across. The softest waves were calculated again with more k-points.", "The electrons are smeared by 0.15 eV, which weakens any anomaly that comes from the Fermi surface.", "The sums over the modes are given whether or not the crystal survives to each temperature, and leave out anharmonicity, thermal expansion and the electrons' part.", "The k-points can move a metal's low modes far: in our tests a denser mesh raised one by half in one metal, and made a large imaginary one real in another.", "An instability that the Fermi surface causes between the calculated wavevectors could be missed, as could a weak one to a uniform strain.", "The Debye temperature is that of a Debye spectrum with the same mean frequency, and can lie far from the usual one, which rests on the sound waves.", "The dispersion's lines are in the reciprocal axes of the conventional cell, and run from Γ up to the wave that doubles the primitive cell. A point with * is interpolated, which is least sure for the lowest branches, and can make a real mode imaginary. On a superlattice under 10 Å across, a low mode with * can be off by half or more, as one was in our test of HfVGe.", "Wavevectors q are in the reciprocal axes of the conventional cell.", "The values leave out spin–orbit coupling."], "caution": "Some of these results are doubtful; see the notes after them.", "structure": {"cell": {"a": 3.574, "c": 48.754}, "sites": [["Pt", "6c", 0, 0, 0.0514], ["Pt", "6c", 0, 0, 0.149], ["S", "6c", 0, 0, 0.2569], ["S", "6c", 0, 0, 0.3599], ["S", "6c", 0, 0, 0.4611]], "relaxed_in": "r²SCAN+rVV10", "starting_structure": "a guess, made by putting other elements into another crystal's structure, and relaxing or resizing it with learned potentials"}, "values": {"has_imaginary_modes": false, "highest_frequency_cm-1": 364, "optical_frequencies_at_gamma_cm-1": [30, 30, 33, 33, 38, 41, 122, 122, 148, 279, 291, 291, 296, 296, 297, 297, 313, 313, 322, 322, 325, 327, 331, 331, 335, 338, 343], "frequencies_at_zone_boundary_cm-1": {"q = (0, 0, 3/2)": [17, 17, 18, 20, 20, 27, 36, 36, 46, 123, 123, 149, 281, 292, 292, 296, 296, 297, 297, 312, 312, 324, 326, 326, 327, 329, 329, 334, 338, 343], "q = (1/2, 0, 1/2)": [83, 88, 112, 116, 121, 131, 134, 134, 146, 148, 193, 194, 229, 267, 271, 271, 281, 282, 294, 317, 323, 330, 333, 334, 335, 344, 355, 356, 361, 364], "q = (0, 1/2, 1)": [83, 88, 114, 115, 121, 132, 133, 135, 146, 148, 193, 194, 229, 266, 271, 271, 281, 282, 293, 320, 322, 328, 330, 334, 337, 344, 355, 356, 361, 364]}, "dispersion_cm-1": {"(ζ, 0, 0)": {"ζ = 0": [0, 0, 0, 30, 30, 33, 33, 38, 41, 122, 122, 149, 279, 291, 291, 296, 296, 297, 297, 313, 313, 322, 322, 325, 327, 331, 331, 335, 338, 343], "ζ = 3/4*": [67, 67, 68, 72, 93, 94, 97, 126, 135, 136, 140, 144, 254, 286, 292, 293, 300, 308, 309, 313, 316, 320, 321, 329, 329, 331, 336, 337, 343, 347], "ζ = 3/2": [83, 88, 114, 115, 121, 132, 133, 135, 146, 148, 193, 194, 229, 266, 271, 271, 281, 282, 293, 320, 322, 328, 330, 334, 337, 344, 355, 356, 361, 364]}, "(ζ, ζ, 0)": {"ζ = 0": [0, 0, 0, 30, 30, 33, 33, 38, 41, 122, 122, 149, 279, 291, 291, 296, 296, 297, 297, 313, 313, 322, 322, 325, 327, 331, 331, 335, 338, 343], "ζ = 1/3*": [105, 105, 112, 119, 122, 133, 144, 144, 176, 176, 177, 177, 222, 261, 281, 281, 290, 290, 315, 318, 329, 330, 334, 336, 336, 341, 341, 345, 353, 353], "ζ = 1/2": [83, 88, 114, 115, 121, 132, 133, 135, 146, 148, 193, 194, 229, 266, 271, 271, 281, 282, 293, 320, 322, 328, 330, 334, 337, 344, 355, 356, 361, 364]}, "(0, 0, ζ)": {"ζ = 0": [0, 0, 0, 30, 30, 33, 33, 38, 41, 122, 122, 149, 279, 291, 291, 296, 296, 297, 297, 313, 313, 322, 322, 325, 327, 331, 331, 335, 338, 343], "ζ = 3/4*": [9, 9, 11, 26, 26, 32, 35, 35, 44, 123, 123, 149, 280, 292, 292, 296, 296, 297, 297, 312, 312, 324, 324, 324, 327, 330, 330, 335, 338, 343], "ζ = 3/2": [17, 17, 18, 20, 20, 27, 36, 36, 46, 123, 123, 149, 281, 292, 292, 296, 296, 297, 297, 312, 312, 324, 326, 326, 327, 329, 329, 334, 338, 343]}}, "density_of_states": {"bin_width_cm-1": 20, "percent_of_modes": [0, 1, 2, 4, 6, 7, 7, 8, 2, 3, 0, 2, 1, 5, 11, 10, 18, 12, 1]}, "mean_frequency_cm-1": 236, "mean_frequency_by_element_cm-1": {"Pt": 143, "S": 298}, "debye_temperature_of_the_mean_frequency_K": 452, "widest_gap_cm-1": 28, "branch_groups": [{"branches": 12, "range_cm-1": [0, 194], "kinetic_energy_percent": {"Pt": 87, "S": 13}}, {"branches": 18, "range_cm-1": [222, 364], "kinetic_energy_percent": {"S": 92}}], "zero_point_energy_meV_per_atom": 43.8, "vibrational_free_energy_meV_per_atom": {"50 K": 43, "100 K": 41, "200 K": 27, "298 K": 4, "600 K": -107, "1000 K": -313}, "vibrational_entropy_J_per_K_mol_atoms": {"50 K": 2.2, "100 K": 7.5, "200 K": 18.3, "298 K": 26.6, "600 K": 42.9, "1000 K": 55.4}, "isochoric_heat_capacity_J_per_K_mol_atoms": {"50 K": 4.6, "100 K": 11.3, "200 K": 19.3, "298 K": 22.1, "600 K": 24.2, "1000 K": 24.7}, "isochoric_specific_heat_at_298_K_J_per_g_K": 0.227, "mean_on_site_force_constant_N_per_m": {"Pt": 294, "S": 175}, "rms_displacement_along_one_axis_at_298_K_Å": {"Pt": 0.064, "S": 0.074}, "rms_displacement_along_one_axis_at_0_K_Å": {"Pt": 0.028, "S": 0.045}, "rms_displacement_by_axis_at_298_K_Å": {"Pt": {"c": 0.073, "perpendicular to c": 0.058}, "S": {"c": 0.082, "perpendicular to c": 0.069}}}, "ground_state": {"method": "r²SCAN+rVV10", "program": "dft", "energy_above_hull_meV_per_atom": 77, "magnetic_order": "none"}, "notes_on_the_results": {"notes": ["The zone's boundary is listed only where a wave doubles the cell. The softest mode there has 84% of its kinetic energy on Pt and 16% on S, and moves the atoms mostly perpendicular to c.", "The displacements are rough, since they rest on long waves that slide layers, chains or molecules past one another.", "The remaining notes are on the crystal's structure and ground state.", "The crystal's relaxation began in space group C2/m with 10 atoms in the primitive cell, and ended within 0.03 Å of the higher symmetry of space group R-3m."]}, "run_times": {"this_property": ["r²SCAN+rVV10 single point (10 atoms, 392 k-points): 15 s on 4 vCPUs (AMD EPYC).", "r²SCAN+rVV10 single point, 41 runs: from 10 s (10 atoms, 1,024 k-points) to 2.3 min (20 atoms, 512 k-points) on 16 vCPUs (AMD EPYC), summing to 30 min.", "phonopy, phonon spectrum and thermal properties from given force constants (10 atoms): 2 s on 4 vCPUs (AMD EPYC).", "phonopy, phonon density of states from given force constants (10 atoms): 2 s on 4 vCPUs (AMD EPYC).", "phonopy, phonon dispersion from given force constants (10 atoms): 2 s on 4 vCPUs (AMD EPYC).", "Together these used 8.1 vCPU-hours."]}}